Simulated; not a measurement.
{"formula": "Pm3OSF5", "space_group": "Pm", "property": "refractive index and optical absorption", "method": {"name": "r²SCAN by independent particles, moved to HSE06's gap, without excitons, local fields, phonons or spin–orbit coupling", "program": "our DFT code", "known_error": "We have no test with 4f electrons held in the core, and in our tests on 54 other crystals with direct gaps over 1.2 eV, it missed the refractive index measured below the gap by 3% on average."}, "notes": ["The 4f electrons of Pm are held in the core, so every transition from or to them is missing, and the real crystal can absorb light below these onsets.", "The remaining notes are on the crystal's structure and ground state.", "Pm is calculated as trivalent, with its 4f electrons held in the core, so their moment and levels are left out. Its PAW file is pslibrary's, regenerated with an added f projector that was set by agreement with VASP.", "The gap in r²SCAN is usually too narrow, but the 4f levels that are left out, above all Pr's and Tb's, can really lie inside a wide gap, and make the real one narrower still."], "structure": {"cell": {"a": 9.591, "b": 3.793, "c": 9.641, "beta": 119.6}, "sites": [["Pm", "1a", 0, 0, 0], ["Pm", "1a", 0.168, 0, 0.6875], ["Pm", "1a", 0.454, 0, 0.1416], ["Pm", "1b", 0.2738, 0.5, 0.3775], ["Pm", "1b", 0.5742, 0.5, 0.8697], ["Pm", "1b", 0.7476, 0.5, 0.5593], ["O", "1a", 0.2526, 0, 0.2211], ["O", "1a", 0.4336, 0, 0.886], ["S", "1a", 0.5408, 0, 0.6057], ["S", "1b", 0.1961, 0.5, 0.9347], ["F", "1a", 0.1448, 0, 0.4347], ["F", "1a", 0.7115, 0, 0.3941], ["F", "1a", 0.7558, 0, 0.999], ["F", "1a", 0.9169, 0, 0.7071], ["F", "1b", 0.0136, 0.5, 0.1535], ["F", "1b", 0.2999, 0.5, 0.6468], ["F", "1b", 0.4926, 0.5, 0.3208], ["F", "1b", 0.5974, 0.5, 0.1246], ["F", "1b", 0.8241, 0.5, 0.8408], ["F", "1b", 0.9917, 0.5, 0.5583]], "relaxed_in": "r²SCAN", "starting_structure": "a guess, made by putting other elements into another crystal's structure, and relaxing or resizing it with learned potentials"}, "values": {"refractive_index_at_long_wavelengths": 1.88, "electronic_permittivity": 3.54, "refractive_index_at_589_nm": 1.92, "refractive_index_at_589_nm_by_polarisation": {"at 59° from c": 1.88, "at 29° from a": 1.9, "along b": 1.97}, "birefringence_at_long_wavelengths": 0.072, "birefringence_at_589_nm": 0.083, "abbe_number": 36, "onset_of_direct_absorption_at_1_per_μm_eV": 4.97, "onset_above_band_gap_eV": 0.3, "onset_of_direct_absorption_at_10_per_μm_eV": 5.15, "direct_absorption_at_589_nm_per_μm": 0, "efficiency_of_an_ideal_solar_cell_0.5_μm_thick_by_direct_absorption_percent": 0.0}, "ground_state": {"method": "r²SCAN", "program": "our DFT code", "energy_above_hull_meV_per_atom": 0, "magnetic_order_without_4f_moments": "none"}, "notes_on_the_results": {"notes": ["Every transition is moved up by 0.64 eV, which makes the least direct gap 4.66 eV, as in HSE06. That is also its band gap.", "The transition across r²SCAN's least direct gap, at Γ, is forbidden or nearly so: its Kane energy 2|p|²/m is under 0.01 eV. The first transition at that point whose mean Kane energy is 1 eV or more lies 0.35 eV higher.", "Direct absorption that is under 1 per μm, but can still matter in a thick piece, begins at the least direct gap of 4.66 eV.", "Some polarisation reaches 1 per μm at 4.92 eV, and at 5.52 eV all of them do, a spread of 0.60 eV. The first polarisation lies along b and the last at 58° from a, 90° apart.", "Up to 12 eV, the mean ε₂, smoothed by 0.1 eV, has peaks of 0.66 at 5.2 eV, 0.73 at 5.7 eV and 5.5 at 7.5 eV.", "The onsets share the error of HSE06's gap. In our tests on crystals other than halides to which it gave 4 to 6 eV, HSE06 missed 14 measured band gaps by 0.4 eV on average, nearly always too narrow, and 28 edges of absorption by as much, either way."]}, "run_times": {"this_property": ["Our DFT code, HSE06 single point with band energies (20 atoms, 20 k-points, bands at 6 k-points): 3.2 min on 16 vCPUs (Intel Xeon).", "Our DFT code, r²SCAN single point with independent-particle optics (20 atoms, 60 k-points, 30-point k-mesh for the optics, 174 bands, k·p interpolation between the k-points): 4.0 min on 4 vCPUs (Intel Xeon).", "Our DFT code, r²SCAN single point with independent-particle optics (20 atoms, 60 k-points, 1 k-point for the optics, 66 empty bands): 84 s on 4 vCPUs (Intel Xeon).", "Together these used 73 vCPU-minutes."]}}